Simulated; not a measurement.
{"formula": "TlGd2Cu3S5", "space_group": "Cmcm", "property": "Bader charges", "method": {"name": "r²SCAN, with Bader's analysis of the density", "program": "our DFT code", "known_error": "In our tests on over 100 crystals, our DFT code's and VASP's mean charges of an element differed by 0.01 e in the median, and by about 0.3 e at most, in perchlorates, where our DFT code's match a calculation with all the electrons."}, "notes": ["Sites are numbered by element in the order of the structure's list, and are given only where an element's atoms differ by 0.05 e or more.", "A Bader charge is not an oxidation state: in a salt it's usually smaller, and in an alloy it also counts how the atoms share the space.", "Our own script averages the atoms' charges, and gives any maximum of the density on a bond between two like atoms of a non-metal or metalloid to those atoms.", "The values leave out spin–orbit coupling.", "The remaining notes are on the crystal's structure and ground state.", "The gap in r²SCAN is typically 20 to 30% too narrow, by our tests.", "r²SCAN can choose the wrong magnetic order, or give one to a crystal that really has none."], "values": {"mean_charges_e": {"Tl": 0.67, "Gd": 1.86, "Cu": 0.46, "S": -1.15}, "charges_of_unlike_sites_e": {"S1": -1.12, "S2": -1.19, "S3": -1.14}, "mean_basin_volumes_Å3": {"Tl": 28.9, "Gd": 15.9, "Cu": 13.8, "S": 24.9}}, "structure": {"cell": {"a": 3.95, "b": 13.812, "c": 16.604}, "sites": [["Tl", "4c", 0, 0.0701, 0.25], ["Gd", "8f", 0, 0.1921, 0.5933], ["Cu", "4c", 0, 0.3513, 0.25], ["Cu", "8f", 0, 0.4179, 0.538], ["S", "4c", 0, 0.7623, 0.25], ["S", "8f", 0, 0.1638, 0.0698], ["S", "8f", 0, 0.4404, 0.1148]], "relaxed_in": "r²SCAN", "starting_structure": "a guess, made by putting other elements into another crystal's structure, and relaxing or resizing it with learned potentials"}, "ground_state": {"method": "r²SCAN", "program": "our DFT code", "energy_above_hull_meV_per_atom": 13, "magnetic_order": "antiferromagnetic"}, "run_times": {"this_property": ["Our DFT code, r²SCAN single point with Bader charges (44 atoms, 48 k-points, spin-polarised): 4.7 min on 16 vCPUs (Intel Xeon)."]}}